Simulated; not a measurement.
{"material": "amorphous La₅₆Si₃₅Ti₉ oxide", "family": "silicate, aluminate and oxynitride glasses", "design": {"Al": 0, "Mg": 0, "Sr": 0, "La": 56, "Y": 0, "Sc": 0, "Ta": 0, "Ti": 9, "nitrogen": 0}, "nominal_atomic_percent": {"La": 20.59, "Si": 12.87, "Ti": 3.31, "O": 63.23}, "method": "One small cell of this glass, which a learned potential quenched from the melt. r²SCAN in the DFT code relaxed the atoms without spin, in a cell whose volume the potential had set, and HSE06 was run on the result. A gap lies between a cell's highest filled and lowest empty levels at Γ, so tail and defect states count. The formation energy is from the elements' crystals and O₂ and N₂ molecules, with no correction. The quench is many orders of magnitude faster than any real melt's, and the glass has no hydrogen or pores, so a deposited film may be denser or lighter. This composition may crystallise or unmix when it is really melted.", "check_against_measurements": "None of these values has been checked against measurements.", "atoms_in_the_cell": {"La": 16, "O": 48, "Si": 10, "Ti": 2}, "shows_crystalline_order": false, "formation_energy_ev_per_atom": -3.461, "r2scan_gap_ev": 4.263, "hse06_gap_ev": 5.51, "relaxation": {"converged": true, "steps": 8, "energy_change_ev": -0.161, "largest_force_left_ev_per_angstrom": 0.055}, "structure_from_the_learned_potential": {"cubic_cell_side_angstrom": 10.429, "positions_angstrom": {"La": [[4.485, 3.138, 5.718], [9.825, 10.215, 6.777], [0.696, 5.705, 7.005], [8.043, 0.714, 10.338], [5.865, 6.83, 6.914], [6.684, 9.804, 4.304], [2.545, 4.516, 0.232], [8.764, 5.377, 0.08], [0.746, 8.291, 0.103], [4.317, 6.71, 3.541], [3.036, 9.697, 5.619], [8.153, 5.902, 4.184], [5.84, 8.153, 0.205], [3.362, 0.88, 9.333], [0.234, 1.456, 2.829], [8.327, 3.14, 6.996]], "O": [[2.288, 8.123, 3.862], [9.694, 1.525, 8.556], [7.416, 0.706, 6.627], [2.521, 1.72, 4.886], [0.84, 6.027, 1.197], [2.054, 3.542, 6.711], [10.337, 2.121, 5.745], [9.681, 2.319, 0.585], [4.6, 10.314, 0.733], [6.221, 4.708, 10.392], [7.347, 3.621, 4.727], [5.73, 1.692, 4.173], [8.979, 5.206, 6.329], [6.333, 7.417, 4.622], [3.769, 7.832, 1.407], [9.242, 4.802, 2.357], [8.944, 7.518, 1.008], [2.142, 6.323, 8.968], [9.713, 9.94, 1.488], [8.254, 8.199, 6.91], [10.139, 4.067, 8.997], [0.574, 8.02, 6.102], [7.381, 7.086, 9.114], [0.367, 6.102, 3.93], [4.62, 7.161, 8.961], [9.015, 8.286, 3.562], [0.458, 10.034, 4.462], [5.954, 4.301, 7.671], [1.295, 3.819, 2.474], [7.104, 2.598, 9.207], [3.305, 7.554, 6.805], [7.199, 9.339, 1.869], [9.223, 9.274, 9.109], [5.437, 9.379, 6.416], [1.615, 2.418, 9.863], [6.56, 3.311, 2.178], [1.721, 0.79, 7.143], [4.809, 1.242, 7.351], [4.645, 5.294, 5.28], [4.251, 4.743, 1.844], [1.914, 10.252, 1.468], [4.361, 3.119, 9.577], [6.284, 10.065, 8.907], [9.914, 6.867, 8.79], [4.436, 9.558, 3.633], [8.212, 1.461, 3.251], [6.484, 6.041, 2.122], [2.538, 8.941, 8.997]], "Si": [[5.842, 3.627, 9.157], [3.133, 7.518, 8.422], [0.402, 5.171, 2.559], [8.653, 7.865, 8.441], [1.51, 2.112, 6.132], [7.011, 2.513, 3.57], [6.046, 0.144, 7.375], [5.841, 4.652, 1.583], [8.723, 8.759, 2.012], [0.013, 2.557, 9.586]], "Ti": [[3.515, 9.566, 1.987], [0.523, 8.159, 4.319]]}}, "structure_relaxed_by_dft": {"cubic_cell_side_angstrom": 10.429, "positions_angstrom": {"La": [[4.456, 3.157, 5.705], [9.841, 10.194, 6.82], [0.709, 5.664, 7.016], [8.043, 0.733, 10.385], [5.86, 6.804, 6.888], [6.706, 9.79, 4.308], [2.536, 4.499, 0.253], [8.738, 5.353, 0.073], [0.794, 8.26, 0.13], [4.29, 6.741, 3.553], [3.073, 9.727, 5.63], [8.161, 5.891, 4.178], [5.811, 8.175, 0.186], [3.362, 0.893, 9.309], [0.274, 1.424, 2.862], [8.318, 3.11, 6.942]], "O": [[2.251, 8.172, 3.914], [9.694, 1.505, 8.588], [7.418, 0.679, 6.622], [2.459, 1.688, 4.838], [0.914, 6.046, 1.22], [2.071, 3.524, 6.668], [10.325, 2.142, 5.759], [9.681, 2.352, 0.593], [4.645, 10.337, 0.704], [6.205, 4.716, 10.381], [7.326, 3.629, 4.706], [5.728, 1.681, 4.153], [9.004, 5.186, 6.318], [6.314, 7.416, 4.613], [3.706, 7.917, 1.391], [9.258, 4.843, 2.32], [9.014, 7.487, 1.04], [2.163, 6.34, 8.997], [9.765, 9.899, 1.538], [8.24, 8.187, 6.937], [10.154, 4.057, 8.982], [0.53, 7.995, 6.137], [7.38, 7.062, 9.138], [0.382, 6.112, 3.925], [4.625, 7.226, 8.913], [8.985, 8.277, 3.578], [0.365, 10.03, 4.52], [5.948, 4.299, 7.674], [1.296, 3.832, 2.476], [7.093, 2.592, 9.209], [3.26, 7.496, 6.772], [7.239, 9.324, 1.836], [9.194, 9.257, 9.145], [5.454, 9.351, 6.423], [1.614, 2.413, 9.85], [6.546, 3.318, 2.163], [1.727, 0.8, 7.133], [4.805, 1.206, 7.341], [4.621, 5.31, 5.277], [4.243, 4.758, 1.841], [1.972, 10.359, 1.493], [4.356, 3.112, 9.569], [6.305, 10.056, 8.91], [9.91, 6.855, 8.798], [4.464, 9.527, 3.626], [8.207, 1.479, 3.226], [6.479, 6.035, 2.131], [2.531, 8.961, 8.933]], "Si": [[5.836, 3.617, 9.153], [3.122, 7.526, 8.388], [0.413, 5.188, 2.556], [8.642, 7.851, 8.463], [1.497, 2.104, 6.109], [6.996, 2.512, 3.556], [6.055, 0.119, 7.38], [5.83, 4.662, 1.576], [8.745, 8.729, 2.024], [0.013, 2.556, 9.59]], "Ti": [[3.559, 9.646, 1.969], [0.51, 8.173, 4.369]]}}, "run_times": ["a learned potential's quench at 7 K/ps in LAMMPS, 4 melts to a run, 4 runs (397 to 400 atoms): 3,606 to 3,753 s each on 4 vCPUs (AMD EPYC).", "a learned potential's quench of 6 small cells in LAMMPS (79 atoms): 204 s on 4 vCPUs (AMD EPYC).", "r²SCAN relaxation, 6 runs (76 to 79 atoms): 33 to 76 s each on 16 vCPUs (AMD EPYC).", "r²SCAN single point, 6 runs (76 to 79 atoms): 7 to 14 s each on 16 vCPUs (AMD EPYC).", "HSE06 single point, 6 runs (76 to 79 atoms): 52 to 107 s each on 16 vCPUs (AMD EPYC)."]}